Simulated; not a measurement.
{"title": "Ordered monolayers of R–NH₂ (R = 1H,1H,2H,2H-perfluorodecyl) on bare rutile TiO₂(110)", "method": "Plane-wave PAW DFT in VASP 6.6.1, at 0 K with no vibrations. rev-vdW-DF2 relaxed the structures, and r²SCAN+rVV10, optB88-vdW and BEEF-vdW are single points on those. The three vdW-DFs use VASP's recommended PAW datasets at 500 eV, and r²SCAN+rVV10 harder ones at 600 eV. The single points have real-space projectors, a dipole correction and on a metal a finer mesh of k-points than the relaxations. Smearing is Gaussian, of 0.15 eV on a metal and otherwise 0.03, and energies are extrapolated to none. At each density, rigid molecules with extended chains were packed from random starts, the learned potential PET-MAD-S with D3 relaxed and varied the best of those, and DFT relaxed the lowest few. The free molecule is the lowest of up to four conformers, with its chain extended. A second search on the potential began from the lowest arrangements of the heads and their protons that it had found with ethyl tails.", "known_errors": "This kind of calculation missed our marks against measured monolayers, each of which was compared at its measured density, or else at the one with the lowest energy per molecule. For 33 layers the change of work function was off by 0.5 to 0.6 eV (69 to 87%, by the functional), mostly too negative, which is about as poor as guessing one value. Only 8 of those were measured from a clean face, and there rev-vdW-DF2 was off by 0.4 eV (56%). The tilts of 22 were off by 23° (109%), mostly too large. The thicknesses of 13 were off by 18%, and the densities of 18 by 19%, both mostly too small. The energies are unchecked. A second, harder search of 55 random layers found a packing over 0.1 eV lower for 3 of them, by up to 0.3 eV (16%). It moved their changes of work function, which depend strongly on the packing, by about 0.14 eV (12%) on average, and by up to 1.6 eV. Finer k-points moved 16 layers' energies by at most 0.02 eV (0.3% on average). The layer is a perfect crystal with at most three molecules in its cell, on a flat face. So small a cell can space the heads unevenly, which overstates a layer's crowding. A real layer has disordered chains, domains and pinholes, and may rebuild the face, as thiolates do on Cu, Ag and Au by binding adatoms. The search started from the stated form of the head, with acidic protons free to move, so another form may be lower. No barrier to forming the layer, or to its falling apart, was calculated. The energies leave out the entropy that a gas loses on binding, and any solvent, so they don't by themselves say which density forms. ", "face": {"name": "bare rutile TiO₂(110)", "made": "The slab was cut from the bulk crystal, with 3 trilayers, of which the lowest is held. Its back has split water, which stands in for the crystal below. It keeps the lattice constants of r²SCAN+rVV10, and was relaxed again in each layer's own cell.", "caveat": "Binding on this face swings with the number of layers. On the bare slab, split water is bound about 0.1 eV (8%) more strongly than the mean for six and seven layers, and NH₃ within 2% of it. The slab's highest filled level lies in its lower half, about 0.3 eV inside the upper half's gap."}, "molecule": {"formula": "C₁₀H₆F₁₇N", "smiles": "NCCC(F)(F)C(F)(F)C(F)(F)C(F)(F)C(F)(F)C(F)(F)C(F)(F)C(F)(F)F", "R": "1H,1H,2H,2H-perfluorodecyl"}, "equation": "R–NH₂ → RNH₂*", "notation": "* marks what is on the face, and a negative energy is downhill from the clean face and the gas. A tilt is from the face's normal, and the thickness runs from the clean face's highest atom to each molecule's highest, both other than H, and is averaged over the cell's molecules. The change of work function is that of the vacuum level over the face, against that under the slab. It leaves out band bending.", "layers": [{"molecules_per_nm²": 3.49, "area_per_molecule_Å²": 28.7, "molecules_in_the_cell": 2, "k_points": "2×3", "energy_of_the_equation_per_molecule_eV": {"rev-vdW-DF2": -1.81, "r²SCAN+rVV10": -2.1, "optB88-vdW": -2.39, "BEEF-vdW": -1.66}, "energy_per_area_in_rev-vdW-DF2_eV_per_nm²": -6.3, "change_of_work_function_eV": {"rev-vdW-DF2": -0.75, "r²SCAN+rVV10": -0.77, "optB88-vdW": -0.75, "BEEF-vdW": -0.7}, "tilt_of_each_tail_degrees": [26, 30], "thickness_Å": 12.8, "gauche_bonds_within_the_cell's_tails": 1, "each_molecule's_bonds_to_the_face_Å": ["N–Ti 2.30", "N–Ti 2.29"], "packings_relaxed_with_the_potential": 236, "DFT's_other_packings_above_it_eV_per_molecule": [0.01, 0.22]}, {"molecules_per_nm²": 2.61, "area_per_molecule_Å²": 38.3, "molecules_in_the_cell": 1, "k_points": "3×3", "energy_of_the_equation_per_molecule_eV": {"rev-vdW-DF2": -2.03, "r²SCAN+rVV10": -2.32, "optB88-vdW": -2.61, "BEEF-vdW": -1.87}, "energy_per_area_in_rev-vdW-DF2_eV_per_nm²": -5.3, "change_of_work_function_eV": {"rev-vdW-DF2": -0.65, "r²SCAN+rVV10": -0.66, "optB88-vdW": -0.65, "BEEF-vdW": -0.61}, "tilt_of_each_tail_degrees": [51], "thickness_Å": 10.0, "gauche_bonds_within_the_cell's_tails": 0, "each_molecule's_bonds_to_the_face_Å": ["N–Ti 2.29"], "packings_relaxed_with_the_potential": 230, "DFT's_other_packings_above_it_eV_per_molecule": [0.02, 0.05]}, {"molecules_per_nm²": 2.09, "area_per_molecule_Å²": 47.8, "molecules_in_the_cell": 2, "k_points": "1×3", "energy_of_the_equation_per_molecule_eV": {"rev-vdW-DF2": -2.03, "r²SCAN+rVV10": -2.33, "optB88-vdW": -2.56, "BEEF-vdW": -1.8}, "energy_per_area_in_rev-vdW-DF2_eV_per_nm²": -4.2, "change_of_work_function_eV": {"rev-vdW-DF2": -0.75, "r²SCAN+rVV10": -0.76, "optB88-vdW": -0.74, "BEEF-vdW": -0.71}, "tilt_of_each_tail_degrees": [61, 56], "thickness_Å": 8.5, "gauche_bonds_within_the_cell's_tails": 0, "each_molecule's_bonds_to_the_face_Å": ["N–Ti 2.26", "N–Ti 2.29"], "packings_relaxed_with_the_potential": 238, "DFT's_other_packings_above_it_eV_per_molecule": [0.04, 0.05]}], "between_the_densities": {"molecules_per_nm²_with_the_lowest_energy_per_molecule": {"rev-vdW-DF2": 2.09, "r²SCAN+rVV10": 2.09, "optB88-vdW": 2.61, "BEEF-vdW": 2.61}, "one_density_is_within_0.05_eV_of_the_lowest_in_every_method": true, "energy_of_each_added_molecule_eV": {"from 2.09 to 2.61 per nm²": {"rev-vdW-DF2": -2.0, "r²SCAN+rVV10": -2.3, "optB88-vdW": -2.8, "BEEF-vdW": -2.1}, "from 2.61 to 3.49 per nm²": {"rev-vdW-DF2": -1.2, "r²SCAN+rVV10": -1.4, "optB88-vdW": -1.7, "BEEF-vdW": -1.0}}, "note": "An added molecule's energy is a small difference between two layers, which magnifies their errors several times."}, "structure_of_one_layer": {"molecules_per_nm²": 3.49, "cell_Å": [[7.142, 5.23, 0.0], [-3.83, 5.23, 0.0], [0.0, 0.0, 42.0]], "atoms_Å": ["O 3.42 10.30 1.39 held", "H -3.14 5.73 1.00 held", "O -1.92 2.62 2.00 held", "H 4.75 8.48 1.43 held", "Ti 0.00 0.00 3.27 held", "Ti -0.72 3.49 3.27 held", "O 0.44 1.90 3.27 held", "O -1.89 5.08 3.27 held", "O -1.92 2.62 4.54 held", "O -3.80 5.25 5.32", "Ti -1.91 2.62 6.68", "Ti -2.63 6.11 6.60", "O -1.47 4.52 6.57", "O 0.04 2.45 6.60", "O -3.82 5.21 7.90", "O -1.93 2.65 8.57", "Ti -3.81 5.22 9.80", "Ti -0.73 3.49 10.01", "O 0.45 1.89 9.93", "O -1.91 5.12 10.05", "O -1.89 2.57 11.15", "O -1.35 6.81 1.39 held", "H -0.76 7.48 1.00 held", "O 0.47 4.36 2.00 held", "H -0.01 5.00 1.43 held", "Ti 2.38 1.74 3.27 held", "Ti 1.66 5.23 3.27 held", "O 2.82 3.64 3.27 held", "O 0.49 6.82 3.27 held", "O 0.47 4.36 4.54 held", "O -1.46 6.96 5.32", "Ti 0.47 4.37 6.68", "Ti -0.27 7.84 6.46", "O 0.91 6.26 6.55", "O 2.42 4.19 6.58", "O -1.42 6.97 7.89", "O 0.44 4.40 8.57", "Ti -1.43 7.02 9.78", "Ti 1.64 5.26 10.02", "O 2.86 3.66 9.89", "O 0.49 6.89 10.03", "O 0.48 4.34 11.14", "O 1.03 8.56 1.39 held", "H 1.62 9.22 1.00 held", "O 2.85 6.10 2.00 held", "H 2.37 6.74 1.43 held", "Ti 4.76 3.49 3.27 held", "Ti 4.04 6.97 3.27 held", "O 5.20 5.38 3.27 held", "O 2.87 8.56 3.27 held", "O 2.85 6.10 4.54 held", "O 0.94 8.72 5.30", "Ti 2.85 6.11 6.67", "Ti 2.16 9.61 6.47", "O 3.29 8.01 6.55", "O 4.80 5.94 6.58", "O 0.96 8.69 7.82", "O 2.82 6.14 8.56", "Ti 0.94 8.74 9.60", "Ti 4.02 6.96 10.01", "O 5.18 5.35 9.91", "O 2.84 8.59 10.01", "O 2.86 6.08 11.14", "N -1.54 7.23 12.07", "C -0.80 8.21 12.89", "C -1.70 9.02 13.84", "C -2.49 8.28 14.90", "F -3.38 7.36 14.33", "F -3.28 9.20 15.56", "C -1.63 7.50 15.94", "F -1.11 6.40 15.28", "F -0.60 8.31 16.30", "C -2.34 7.00 17.24", "F -2.91 8.07 17.86", "F -3.33 6.12 16.87", "C -1.38 6.30 18.28", "F -0.75 5.26 17.66", "F -0.45 7.22 18.66", "C -2.10 5.76 19.57", "F -3.01 4.82 19.19", "F -2.75 6.79 20.17", "C -1.12 5.10 20.61", "F -0.14 5.99 20.93", "F -0.55 4.00 20.04", "C -1.81 4.66 21.95", "F -2.33 5.75 22.58", "F -2.82 3.78 21.67", "C -0.86 3.96 22.98", "F 0.14 4.79 23.36", "F -1.58 3.63 24.07", "F -0.31 2.84 22.46", "H -2.53 7.49 12.09", "H -1.41 6.29 12.44", "H -0.34 8.96 12.22", "H 0.01 7.69 13.42", "H -1.09 9.78 14.36", "H -2.45 9.55 13.23", "N 3.00 10.66 12.05", "C 2.45 9.58 12.91", "C 3.55 9.00 13.81", "C 2.92 8.10 14.86", "F 2.30 7.02 14.26", "F 1.93 8.79 15.53", "C 3.92 7.54 15.93", "F 4.67 6.56 15.33", "F 4.76 8.55 16.31", "C 3.23 6.96 17.21", "F 2.63 7.99 17.87", "F 2.27 6.07 16.81", "C 4.19 6.23 18.22", "F 4.70 5.12 17.61", "F 5.21 7.08 18.53", "C 3.48 5.79 19.56", "F 2.43 4.97 19.24", "F 2.99 6.90 20.19", "C 4.41 5.04 20.58", "F 5.40 5.90 20.97", "F 4.98 3.96 19.97", "C 3.67 4.53 21.87", "F 3.05 5.58 22.48", "F 2.73 3.61 21.51", "C 4.60 3.85 22.93", "F 5.49 4.73 23.43", "F 3.82 3.41 23.95", "F 5.26 2.80 22.41", "H 3.82 11.04 12.53", "H 2.33 11.44 12.00", "H 2.05 8.77 12.27", "H 1.63 9.98 13.52", "H 4.29 8.43 13.22", "H 4.07 9.81 14.35"]}, "run_times": ["rev-vdW-DF2 relaxation of a molecule in VASP, with the learned potential PET-MAD-S choosing the steps, 2 runs (34 atoms): 573 to 950 s each on 32 vCPUs (AMD EPYC, Intel Xeon).", "single points of a molecule in VASP, in rev-vdW-DF2, optB88-vdW, BEEF-vdW (34 atoms): 1,063 s on 32 vCPUs (AMD EPYC).", "single points of a molecule in VASP, in r²SCAN+rVV10 (34 atoms): 461 s on 32 vCPUs (AMD EPYC).", "search over packings with the learned potential PET-MAD-S and D3, 12 runs (83 to 173 atoms): 391 to 1,013 s each on 32 vCPUs (AMD EPYC, Intel Xeon).", "rev-vdW-DF2 relaxation in VASP, with the learned potential PET-MAD-S choosing the steps, 15 runs (63 to 173 atoms): 532 to 3,726 s each on 32 vCPUs (AMD EPYC, Intel Xeon).", "single points in VASP, in rev-vdW-DF2, optB88-vdW, BEEF-vdW, 5 runs (63 to 173 atoms): 526 to 3,319 s each on 32 vCPUs (AMD EPYC).", "single points in VASP, in r²SCAN+rVV10, 6 runs (42 to 173 atoms): 819 to 5,242 s each on 32 vCPUs (AMD EPYC, Intel Xeon).", "single points in VASP, in rev-vdW-DF2, with spin, 3 runs (76 to 173 atoms): 527 to 2,399 s each on 32 vCPUs (AMD EPYC).", "search over packings with the learned potential PET-MAD-S and D3, 6 runs (52 to 76 atoms): 216 to 506 s each on 16 vCPUs (AMD EPYC, Intel Xeon).", "rev-vdW-DF2 relaxation in VASP, with the learned potential PET-MAD-S choosing the steps, 3 runs (42 atoms): 525 to 993 s each on 16 vCPUs (AMD EPYC, Intel Xeon).", "single points in VASP, in rev-vdW-DF2, optB88-vdW, BEEF-vdW (42 atoms): 623 s on 16 vCPUs (AMD EPYC)."]}